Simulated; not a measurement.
{"material": "F-43m GaAs(110) on P6₃cm GdInO₃(11-20)", "family": "junctions of semiconductors and insulators", "design": {"substrate": "GdInO3", "film": "GaAs", "fit": 1}, "method": "One abrupt interface between two stoichiometric slabs in vacuum, at 0 K, with the film strained to the substrate. Indices are on the axes of each space group's standard setting. Each crystal was relaxed beforehand in r²SCAN+rVV10 in VASP. The learned potential PET-MAD ranked its faces and endings, and with D3 chose the arrangement, and but for magnetic metals and some other magnets set the film's thinning and inner displacements and each slab's far face, which DFT holds as they are. r²SCAN+rVV10 in our DFT code (PAW, 480 eV, dipole correction) relaxed up to 6 Å on each side of the interface, and the same atoms of each slab alone, for up to three pairs of endings. The values are those of the pair with the highest work of separation less the cost of its two cuts, which is the potential's less what the bare slabs gain in DFT. Band edges are those of the unstrained bulk crystals in HSE06, plus any spin–orbit shift from r²SCAN in VASP, lined up by the atoms' potentials in each slab's middle, and followed to the interface along any field there.", "check_against_measurements": {"summary": "The valence offsets were compared with published measurements on 103 pairs, whatever face was measured, and the conduction offsets on 40, many of them derived from measured gaps. They were 0.91 and 0.93 eV off (root mean square). Half of the valence offsets were within 0.38 eV, but 19 missed by over 1 eV, and the worst by 3.9 eV. Sorted afterwards, those with a face that is said to be made neutral by a partly filled plane, or with a warning of a field, did no better than predicting no change, and those with a gap of over 6 eV were about 1.2 eV off. The work and the dipole are unchecked. About a fifth of the library was added after this comparison: most of its magnets, ordered alloys and semimetals, every crystal of over 24 atoms, and those with Pr, Nd or a noble gas.", "properties": {"valence offset": {"bar": "missed, with a mean error in a change of 0.92 eV, against a bar of 0.35 and 1.76 for predicting no change", "least_change_taken_as_resolved": "0.95 eV"}, "conduction offset": {"bar": "missed, with a mean error in a change of 0.70 eV, against a bar of 0.35 and 1.42 for predicting no change", "least_change_taken_as_resolved": "0.95 eV"}}}, "known_limit": "Where our DFT code holds a lanthanide's 4f shell in the core, it uses pslibrary's PAW files with an added f projector. That projector was set by agreement with VASP, so a repeat in VASP isn't wholly independent. Our DFT code often warns that a k-mesh, which is shifted off Γ, lacks the crystal's symmetry. For 107 bulk crystals with that warning, the HSE06 gaps were within 0.1 eV of VASP's. Its effect on the slabs is untested.", "warnings": ["The 4f electrons of Gd are held in the core, as for a trivalent atom, by pslibrary's PAW files with an added f projector that was set by agreement with VASP.", "Only those faces of GdInO₃ that have small cells were tried, so it may have one of lower energy.", "Nothing tests how far the two crystals would react in time, or whether this interface could be grown. Other faces, endings or oxygen contents can give very different values."], "substrate": {"formula": "GdInO3", "space_group": "P6_3cm", "lattice_lengths_A": [6.323, 6.323, 12.297], "face": "(11-20)", "cells_in_the_ending": 1, "outer_planes_before_relaxing": "In₃O₅, O at 0.4 Å, Gd₆O₆ at 1.2 Å, In₃O₅ at 2.3 Å", "on_the_relaxed_bare_face": "each element's outermost atom lies at a depth of 0.0 Å for O, 0.3 Å for In and 1.2 Å for Gd", "hse06_gap_eV": 3.54, "r2scan_rvv10_gap_without_spin_orbit_coupling_eV": 2.57, "spin_orbit_coupling_included": true, "bare_ionisation_energy_eV": 6.81, "bare_electron_affinity_eV": 3.27}, "film": {"formula": "GaAs", "space_group": "F-43m", "lattice_lengths_A": [5.65, 5.65, 5.65], "face": "(110)", "cells_in_the_ending": 1, "outer_planes_before_relaxing": "GaAs, GaAs at 2.0 Å", "on_the_relaxed_bare_face": "each element's outermost atom lies at a depth of 0.0 Å for As and 0.7 Å for Ga", "note": "The lattice lengths are the unstrained crystal's, and the bare levels the strained film's.", "hse06_gap_eV": 1.31, "r2scan_rvv10_gap_without_spin_orbit_coupling_eV": 1.02, "spin_orbit_coupling_included": true, "bare_ionisation_energy_eV": 5.17, "bare_electron_affinity_eV": 3.86}, "fit": "6 cells of GaAs(110) on 1 of GdInO₃(11-20), with [001] along [1-100], in 134.7 Å² and 324 atoms; the film is strained by +2.6% and −3.1% in the plane and +0.8% along its normal", "values": {"valence_offset_eV": 2.49, "conduction_offset_eV": 0.26, "work_of_separation_J_per_m2": 0.98, "shortest_distance_across_A": 1.9, "interface_dipole_eV": 0.85, "alignment": "staggered (type II), with the lower conduction edge in GdInO₃ and the higher valence edge in GaAs"}, "standard_errors": {}, "definitions": {"valence_offset_eV": "The film's valence edge less the substrate's.", "conduction_offset_eV": "The film's conduction edge less the substrate's.", "work_of_separation_J_per_m2": "The energy to part the interface into two relaxed slabs, with the film still strained.", "shortest_distance_across_A": "The shortest distance between an atom of the substrate and one of the film.", "interface_dipole_eV": "How far joining raises the film's levels against the substrate's, from where a common vacuum level puts them."}, "search": ["the learned potential PET-MAD, with D3's dispersion, relaxed 32 placings, and has a work of separation of 0.97 J/m² for this one", "GdInO₃ ends, before relaxing and in one cell of its face, in In₃O₅, O at 0.4 Å, Gd₆O₆ at 1.2 Å, In₃O₅ at 2.3 Å", "GaAs ends, before relaxing and in one cell of its face, in GaAs, GaAs at 2.0 Å", "the potential has no spin, and was given Y in place of Gd"], "other_endings": [], "bonding": "shortest distance across 1.90 Å (Ga–O, the film's atom first); contacts within 1.17 times their covalent radii and 0.7 Å of both atoms' shortest: Ga–O 3.0 per nm² at 1.90–1.92 Å, As–In 2.2 per nm² at 2.55–2.80 Å, As–Gd 3.0 per nm² at 3.11–3.42 Å", "structure": {"cell_A": [[10.952, 0.0, 0.0], [0.0, 12.297, 0.0], [0.0, 0.0, 56.0]], "symbols": "O O O In In In O O O Gd Gd Gd Gd Gd Gd O O O O O O O O O In In In O O O O O O In In In O O O Gd Gd Gd Gd Gd Gd O O O O O O O O O In In In O O O O O O In In In O O O Gd Gd Gd Gd Gd Gd O O O O O O O O O In In In O O O O O O In In In O O O Gd Gd Gd Gd Gd Gd O O O O O O O O O In In In O O O O O O In In In O O O Gd Gd Gd Gd Gd Gd O O O O O O O O O In In In O O O O O O In In In O O O Gd Gd Gd Gd Gd Gd O O O O O O O O O In In In O O O Ga As Ga As Ga As Ga As Ga As Ga As Ga As Ga As Ga As Ga As Ga As Ga As Ga As Ga As Ga As Ga As Ga As Ga As Ga As Ga As Ga As Ga As Ga As Ga As Ga As Ga As Ga As Ga As Ga As Ga As Ga As Ga As Ga As Ga As Ga As Ga As Ga As Ga As Ga As Ga As Ga As Ga As Ga As Ga As Ga As Ga As Ga As Ga As Ga As Ga As Ga As Ga As Ga As Ga As Ga As Ga As Ga As Ga As Ga As Ga As Ga As Ga As Ga As Ga As Ga As Ga As Ga As Ga As Ga As Ga As Ga As Ga As", "substrate_atoms": 180, "positions_from_the_learned_potential_A": [[0.0, 7.53, 6.87], [7.44, 11.44, 7.01], [3.52, 11.44, 7.01], [7.31, 9.43, 7.13], [3.65, 9.43, 7.13], [0.0, 9.55, 7.12], [7.19, 7.41, 7.05], [3.77, 7.41, 7.05], [0.0, 11.55, 7.16], [5.48, 12.14, 8.16], [5.48, 6.19, 8.09], [1.87, 0.41, 8.12], [9.17, 6.72, 8.12], [9.09, 0.41, 8.12], [1.79, 6.72, 8.12], [5.48, 3.89, 8.09], [5.48, 9.77, 8.16], [1.84, 2.77, 8.05], [9.14, 9.14, 8.15], [9.12, 2.77, 8.05], [1.82, 9.14, 8.15], [0.0, 5.42, 8.82], [3.88, 1.17, 8.97], [7.08, 1.17, 8.97], [0.0, 3.27, 8.92], [3.65, 3.32, 8.93], [7.31, 3.32, 8.93], [3.41, 5.46, 9.1], [7.54, 5.46, 9.1], [0.0, 1.11, 9.23], [5.48, 7.32, 9.97], [2.02, 11.57, 10.06], [8.94, 11.57, 10.06], [1.83, 9.49, 10.21], [9.12, 9.49, 10.2], [5.48, 9.43, 10.22], [1.65, 7.37, 10.24], [9.31, 7.37, 10.24], [5.48, 11.51, 10.34], [0.0, 0.02, 11.16], [0.0, 6.08, 11.15], [7.3, 0.5, 11.16], [3.64, 6.53, 11.16], [3.66, 0.5, 11.16], [7.32, 6.53, 11.16], [0.0, 3.68, 11.1], [0.0, 9.89, 11.16], [7.3, 3.0, 11.11], [3.65, 9.08, 11.17], [3.65, 3.0, 11.11], [7.31, 9.08, 11.17], [5.48, 5.39, 12.0], [9.28, 1.22, 12.09], [1.67, 1.22, 12.09], [5.48, 3.31, 12.18], [9.13, 3.31, 12.18], [1.83, 3.31, 12.18], [8.97, 5.39, 12.27], [1.98, 5.39, 12.27], [5.48, 1.22, 12.36], [10.95, 7.36, 13.06], [7.46, 11.54, 13.14], [3.49, 11.54, 13.14], [7.3, 9.46, 13.24], [3.65, 9.46, 13.24], [10.95, 9.46, 13.24], [7.15, 7.36, 13.32], [3.8, 7.36, 13.32], [10.95, 11.54, 13.42], [5.48, 12.27, 14.29], [5.48, 6.13, 14.29], [1.83, 0.43, 14.29], [9.13, 6.58, 14.29], [9.13, 0.43, 14.29], [1.83, 6.58, 14.29], [5.48, 3.69, 14.29], [5.48, 9.84, 14.29], [1.83, 2.97, 14.29], [9.13, 9.12, 14.29], [9.13, 2.97, 14.29], [1.83, 9.12, 14.29], [10.95, 5.39, 15.16], [3.8, 1.22, 15.26], [7.15, 1.22, 15.26], [10.95, 3.31, 15.34], [3.65, 3.31, 15.35], [7.3, 3.31, 15.35], [3.49, 5.39, 15.44], [7.46, 5.39, 15.44], [10.95, 1.22, 15.52], [5.48, 7.36, 16.22], [1.98, 11.54, 16.31], [8.97, 11.54, 16.31], [1.83, 9.46, 16.4], [9.13, 9.46, 16.4], [5.48, 9.46, 16.4], [1.67, 7.36, 16.49], [9.28, 7.36, 16.49], [5.48, 11.54, 16.58], [10.95, 12.27, 17.45], [10.95, 6.13, 17.45], [7.3, 0.43, 17.45], [3.65, 6.58, 17.45], [3.65, 0.43, 17.45], [7.3, 6.58, 17.45], [10.95, 3.69, 17.45], [10.95, 9.84, 17.45], [7.3, 2.97, 17.45], [3.65, 9.12, 17.45], [3.65, 2.97, 17.45], [7.3, 9.12, 17.45], [5.48, 5.39, 18.32], [9.28, 1.22, 18.42], [1.67, 1.22, 18.42], [5.48, 3.31, 18.51], [9.13, 3.31, 18.51], [1.83, 3.31, 18.51], [8.97, 5.39, 18.6], [1.98, 5.39, 18.6], [5.48, 1.22, 18.68], [10.95, 7.36, 19.38], [7.46, 11.54, 19.47], [3.49, 11.54, 19.47], [7.3, 9.46, 19.56], [3.65, 9.46, 19.56], [10.95, 9.46, 19.56], [7.15, 7.36, 19.65], [3.8, 7.36, 19.65], [10.93, 11.54, 19.71], [5.46, 12.25, 20.56], [5.47, 6.15, 20.59], [1.82, 0.4, 20.54], [9.14, 6.6, 20.56], [9.11, 0.41, 20.56], [1.83, 6.63, 20.54], [5.49, 3.73, 20.59], [5.47, 9.82, 20.64], [1.84, 2.96, 20.6], [9.13, 9.15, 20.61], [9.08, 2.95, 20.6], [1.83, 9.14, 20.58], [10.94, 5.36, 21.39], [3.82, 1.23, 21.47], [7.12, 1.19, 21.56], [10.94, 3.26, 21.55], [3.66, 3.35, 21.61], [7.27, 3.31, 21.62], [3.5, 5.44, 21.66], [7.52, 5.39, 21.82], [10.92, 1.15, 21.74], [5.51, 7.19, 22.61], [2.05, 11.55, 22.52], [8.89, 11.64, 22.66], [1.82, 9.47, 22.75], [9.16, 9.51, 22.74], [5.45, 9.42, 22.77], [1.58, 7.37, 22.68], [9.34, 7.34, 22.76], [5.48, 11.59, 22.92], [0.07, 12.27, 23.6], [0.06, 6.02, 23.53], [7.25, 0.38, 23.63], [3.53, 6.61, 23.61], [3.6, 0.53, 23.56], [7.42, 6.77, 23.64], [10.84, 3.62, 23.62], [0.0, 10.0, 23.64], [7.19, 2.85, 23.7], [3.64, 8.97, 23.64], [3.86, 2.95, 23.64], [7.32, 9.03, 23.54], [4.92, 5.35, 25.18], [9.37, 1.18, 24.91], [1.66, 1.28, 24.27], [5.49, 3.3, 25.0], [9.07, 3.27, 24.6], [1.86, 3.27, 24.63], [9.13, 5.39, 24.89], [1.94, 5.27, 24.33], [5.06, 1.2, 25.32], [0.64, 3.28, 48.48], [10.44, 1.23, 49.13], [9.28, 1.23, 46.95], [2.43, 3.28, 46.85], [1.03, 3.28, 44.84], [10.62, 1.23, 44.87], [9.26, 1.23, 42.85], [2.43, 3.28, 42.85], [1.05, 3.28, 40.83], [10.65, 1.23, 40.83], [9.26, 1.23, 38.82], [2.43, 3.28, 38.82], [1.05, 3.28, 36.8], [10.65, 1.23, 36.8], [9.26, 1.23, 34.79], [2.43, 3.28, 34.79], [1.05, 3.28, 32.78], [10.65, 1.23, 32.78], [9.31, 1.21, 30.72], [2.39, 3.28, 30.76], [1.03, 3.29, 28.7], [10.61, 1.23, 28.62], [8.95, 1.06, 26.77], [2.74, 3.25, 27.01], [6.12, 3.28, 48.48], [4.96, 1.23, 49.13], [3.8, 1.23, 46.95], [7.91, 3.28, 46.85], [6.51, 3.28, 44.84], [5.15, 1.23, 44.87], [3.79, 1.23, 42.85], [7.91, 3.28, 42.85], [6.53, 3.28, 40.83], [5.17, 1.23, 40.83], [3.79, 1.23, 38.82], [7.91, 3.28, 38.82], [6.53, 3.28, 36.8], [5.17, 1.23, 36.8], [3.79, 1.23, 34.79], [7.91, 3.28, 34.79], [6.53, 3.28, 32.78], [5.17, 1.23, 32.78], [3.74, 1.21, 30.8], [7.98, 3.28, 30.83], [6.45, 3.29, 28.98], [5.23, 1.18, 28.9], [3.95, 1.05, 26.85], [7.6, 3.28, 26.87], [0.64, 7.38, 48.48], [10.44, 5.33, 49.13], [9.28, 5.33, 46.95], [2.43, 7.38, 46.85], [1.03, 7.38, 44.84], [10.62, 5.33, 44.87], [9.26, 5.33, 42.85], [2.43, 7.38, 42.85], [1.05, 7.38, 40.83], [10.65, 5.33, 40.83], [9.26, 5.33, 38.82], [2.43, 7.38, 38.82], [1.05, 7.38, 36.8], [10.65, 5.33, 36.8], [9.26, 5.33, 34.79], [2.43, 7.38, 34.79], [1.05, 7.38, 32.78], [10.65, 5.33, 32.78], [9.32, 5.35, 30.71], [2.38, 7.38, 30.74], [1.09, 7.32, 28.62], [10.59, 5.33, 28.6], [8.85, 5.49, 26.79], [2.33, 7.4, 26.51], [6.12, 7.38, 48.48], [4.96, 5.33, 49.13], [3.8, 5.33, 46.95], [7.91, 7.38, 46.85], [6.51, 7.38, 44.84], [5.15, 5.33, 44.87], [3.79, 5.33, 42.85], [7.91, 7.38, 42.85], [6.53, 7.38, 40.83], [5.17, 5.33, 40.83], [3.79, 5.33, 38.82], [7.91, 7.38, 38.82], [6.53, 7.38, 36.8], [5.17, 5.33, 36.8], [3.79, 5.33, 34.79], [7.91, 7.38, 34.79], [6.53, 7.38, 32.78], [5.17, 5.33, 32.78], [3.75, 5.35, 30.78], [7.95, 7.4, 30.79], [6.51, 7.4, 28.84], [5.18, 5.37, 28.84], [3.87, 5.47, 26.77], [7.56, 7.52, 26.66], [0.64, 11.48, 48.48], [10.44, 9.42, 49.13], [9.28, 9.43, 46.95], [2.43, 11.48, 46.85], [1.03, 11.48, 44.84], [10.62, 9.43, 44.87], [9.26, 9.43, 42.85], [2.43, 11.48, 42.85], [1.05, 11.48, 40.83], [10.65, 9.43, 40.83], [9.26, 9.43, 38.82], [2.43, 11.48, 38.82], [1.05, 11.48, 36.8], [10.65, 9.43, 36.8], [9.26, 9.43, 34.79], [2.43, 11.48, 34.79], [1.05, 11.48, 32.78], [10.65, 9.43, 32.78], [9.32, 9.43, 30.76], [2.37, 11.48, 30.73], [1.11, 11.53, 28.59], [10.72, 9.43, 28.72], [8.9, 9.44, 27.16], [2.38, 11.47, 26.48], [6.12, 11.48, 48.48], [4.96, 9.42, 49.13], [3.8, 9.43, 46.95], [7.91, 11.48, 46.85], [6.51, 11.48, 44.84], [5.15, 9.43, 44.87], [3.79, 9.43, 42.85], [7.91, 11.48, 42.85], [6.53, 11.48, 40.83], [5.17, 9.43, 40.83], [3.79, 9.43, 38.82], [7.91, 11.48, 38.82], [6.53, 11.48, 36.8], [5.17, 9.43, 36.8], [3.79, 9.43, 34.79], [7.91, 11.48, 34.79], [6.53, 11.48, 32.78], [5.17, 9.43, 32.78], [3.73, 9.44, 30.81], [7.95, 11.46, 30.77], [6.55, 11.45, 28.78], [5.15, 9.44, 28.85], [3.44, 9.42, 27.15], [7.6, 11.36, 26.57]], "relaxed_positions_A": [[0.0, 7.53, 6.87], [7.44, 11.44, 7.01], [3.52, 11.44, 7.01], [7.31, 9.43, 7.13], [3.65, 9.43, 7.13], [0.0, 9.55, 7.12], [7.19, 7.41, 7.05], [3.77, 7.41, 7.05], [0.0, 11.55, 7.16], [5.48, 12.14, 8.16], [5.48, 6.19, 8.09], [1.87, 0.41, 8.12], [9.17, 6.72, 8.12], [9.09, 0.41, 8.12], [1.79, 6.72, 8.12], [5.48, 3.89, 8.09], [5.48, 9.77, 8.16], [1.84, 2.77, 8.05], [9.14, 9.14, 8.15], [9.12, 2.77, 8.05], [1.82, 9.14, 8.15], [0.0, 5.42, 8.82], [3.88, 1.17, 8.97], [7.08, 1.17, 8.97], [0.0, 3.27, 8.92], [3.65, 3.32, 8.93], [7.31, 3.32, 8.93], [3.41, 5.46, 9.1], [7.54, 5.46, 9.1], [0.0, 1.11, 9.23], [5.48, 7.32, 9.97], [2.02, 11.57, 10.06], [8.94, 11.57, 10.06], [1.83, 9.49, 10.21], [9.12, 9.49, 10.2], [5.48, 9.43, 10.22], [1.65, 7.37, 10.24], [9.31, 7.37, 10.24], [5.48, 11.51, 10.34], [0.0, 0.02, 11.16], [0.0, 6.08, 11.15], [7.3, 0.5, 11.16], [3.64, 6.53, 11.16], [3.66, 0.5, 11.16], [7.32, 6.53, 11.16], [0.0, 3.68, 11.1], [0.0, 9.89, 11.16], [7.3, 3.0, 11.11], [3.65, 9.08, 11.17], [3.65, 3.0, 11.11], [7.31, 9.08, 11.17], [5.48, 5.39, 12.0], [9.28, 1.22, 12.09], [1.67, 1.22, 12.09], [5.48, 3.31, 12.18], [9.13, 3.31, 12.18], [1.83, 3.31, 12.18], [8.97, 5.39, 12.27], [1.98, 5.39, 12.27], [5.48, 1.22, 12.36], [10.95, 7.36, 13.06], [7.46, 11.54, 13.14], [3.49, 11.54, 13.14], [7.3, 9.46, 13.24], [3.65, 9.46, 13.24], [10.95, 9.46, 13.24], [7.15, 7.36, 13.32], [3.8, 7.36, 13.32], [10.95, 11.54, 13.42], [5.48, 12.27, 14.29], [5.48, 6.13, 14.29], [1.83, 0.43, 14.29], [9.13, 6.58, 14.29], [9.13, 0.43, 14.29], [1.83, 6.58, 14.29], [5.48, 3.69, 14.29], [5.48, 9.84, 14.29], [1.83, 2.97, 14.29], [9.13, 9.12, 14.29], [9.13, 2.97, 14.29], [1.83, 9.12, 14.29], [10.95, 5.39, 15.16], [3.8, 1.22, 15.26], [7.15, 1.22, 15.26], [10.95, 3.31, 15.34], [3.65, 3.31, 15.35], [7.3, 3.31, 15.35], [3.49, 5.39, 15.44], [7.46, 5.39, 15.44], [10.95, 1.22, 15.52], [5.48, 7.36, 16.22], [1.98, 11.54, 16.31], [8.97, 11.54, 16.31], [1.83, 9.46, 16.4], [9.13, 9.46, 16.4], [5.48, 9.46, 16.4], [1.67, 7.36, 16.49], [9.28, 7.36, 16.49], [5.48, 11.54, 16.58], [10.95, 12.27, 17.45], [10.95, 6.13, 17.45], [7.3, 0.43, 17.45], [3.65, 6.58, 17.45], [3.65, 0.43, 17.45], [7.3, 6.58, 17.45], [10.95, 3.69, 17.45], [10.95, 9.84, 17.45], [7.3, 2.97, 17.45], [3.65, 9.12, 17.45], [3.65, 2.97, 17.45], [7.3, 9.12, 17.45], [5.48, 5.39, 18.32], [9.28, 1.22, 18.42], [1.67, 1.22, 18.42], [5.48, 3.31, 18.51], [9.13, 3.31, 18.51], [1.83, 3.31, 18.51], [8.97, 5.39, 18.6], [1.98, 5.39, 18.6], [5.48, 1.22, 18.68], [10.95, 7.36, 19.38], [7.46, 11.54, 19.47], [3.49, 11.54, 19.47], [7.3, 9.46, 19.56], [3.65, 9.46, 19.56], [10.95, 9.46, 19.56], [7.15, 7.36, 19.65], [3.8, 7.36, 19.65], [10.93, 11.54, 19.72], [5.47, 12.24, 20.59], [5.48, 6.13, 20.62], [1.82, 0.41, 20.59], [9.13, 6.61, 20.6], [9.1, 0.42, 20.6], [1.83, 6.63, 20.58], [5.49, 3.72, 20.6], [5.48, 9.81, 20.66], [1.84, 2.96, 20.61], [9.13, 9.15, 20.63], [9.09, 2.95, 20.61], [1.83, 9.14, 20.6], [10.95, 5.35, 21.44], [3.81, 1.24, 21.52], [7.11, 1.2, 21.6], [10.95, 3.26, 21.59], [3.67, 3.35, 21.67], [7.27, 3.31, 21.65], [3.5, 5.43, 21.71], [7.51, 5.38, 21.85], [10.91, 1.16, 21.79], [5.52, 7.21, 22.63], [2.05, 11.54, 22.56], [8.87, 11.64, 22.7], [1.83, 9.47, 22.8], [9.15, 9.5, 22.78], [5.46, 9.43, 22.81], [1.59, 7.38, 22.73], [9.31, 7.35, 22.8], [5.49, 11.58, 22.94], [0.05, 12.26, 23.69], [0.05, 6.02, 23.61], [7.24, 0.4, 23.72], [3.56, 6.62, 23.69], [3.62, 0.52, 23.63], [7.4, 6.75, 23.74], [10.83, 3.61, 23.66], [-0.01, 9.97, 23.68], [7.22, 2.87, 23.74], [3.66, 9.0, 23.7], [3.9, 2.95, 23.71], [7.32, 9.03, 23.62], [4.99, 5.37, 25.24], [9.37, 1.18, 25.0], [1.66, 1.3, 24.31], [5.52, 3.3, 25.07], [9.08, 3.27, 24.68], [1.87, 3.27, 24.72], [9.15, 5.38, 25.0], [1.97, 5.25, 24.37], [5.14, 1.18, 25.37], [0.65, 3.26, 48.56], [10.45, 1.2, 49.21], [9.29, 1.21, 47.03], [2.45, 3.26, 46.93], [1.05, 3.26, 44.92], [10.63, 1.21, 44.95], [9.28, 1.21, 42.92], [2.44, 3.26, 42.92], [1.06, 3.26, 40.91], [10.66, 1.21, 40.91], [9.28, 1.21, 38.9], [2.44, 3.26, 38.9], [1.06, 3.26, 36.88], [10.66, 1.21, 36.88], [9.28, 1.21, 34.87], [2.44, 3.26, 34.87], [1.06, 3.26, 32.86], [10.66, 1.21, 32.86], [9.33, 1.19, 30.79], [2.4, 3.26, 30.84], [1.07, 3.27, 28.77], [10.63, 1.22, 28.67], [8.94, 1.05, 26.86], [2.81, 3.24, 27.09], [6.13, 3.26, 48.56], [4.97, 1.2, 49.21], [3.81, 1.21, 47.03], [7.92, 3.26, 46.93], [6.52, 3.26, 44.92], [5.16, 1.21, 44.95], [3.8, 1.21, 42.92], [7.92, 3.26, 42.92], [6.54, 3.26, 40.91], [5.18, 1.21, 40.91], [3.8, 1.21, 38.9], [7.92, 3.26, 38.9], [6.54, 3.26, 36.88], [5.18, 1.21, 36.88], [3.8, 1.21, 34.87], [7.92, 3.26, 34.87], [6.54, 3.26, 32.86], [5.18, 1.21, 32.86], [3.74, 1.19, 30.88], [7.99, 3.26, 30.9], [6.43, 3.27, 29.07], [5.23, 1.15, 28.97], [4.01, 1.03, 26.9], [7.6, 3.27, 26.95], [0.65, 7.35, 48.56], [10.45, 5.3, 49.21], [9.29, 5.31, 47.03], [2.45, 7.36, 46.93], [1.05, 7.36, 44.92], [10.63, 5.31, 44.95], [9.28, 5.31, 42.92], [2.44, 7.36, 42.92], [1.06, 7.36, 40.91], [10.66, 5.31, 40.91], [9.28, 5.31, 38.9], [2.44, 7.36, 38.9], [1.06, 7.36, 36.88], [10.66, 5.31, 36.88], [9.28, 5.31, 34.87], [2.44, 7.36, 34.87], [1.06, 7.36, 32.86], [10.66, 5.31, 32.86], [9.33, 5.33, 30.79], [2.38, 7.36, 30.81], [1.1, 7.31, 28.7], [10.61, 5.31, 28.66], [8.84, 5.48, 26.89], [2.34, 7.38, 26.58], [6.13, 7.35, 48.56], [4.97, 5.3, 49.21], [3.81, 5.31, 47.03], [7.92, 7.36, 46.93], [6.52, 7.36, 44.92], [5.16, 5.31, 44.95], [3.8, 5.31, 42.92], [7.92, 7.36, 42.92], [6.54, 7.36, 40.91], [5.18, 5.31, 40.91], [3.8, 5.31, 38.9], [7.92, 7.36, 38.9], [6.54, 7.36, 36.88], [5.18, 5.31, 36.88], [3.8, 5.31, 34.87], [7.92, 7.36, 34.87], [6.54, 7.36, 32.86], [5.18, 5.31, 32.86], [3.75, 5.33, 30.87], [7.98, 7.38, 30.87], [6.51, 7.4, 28.94], [5.19, 5.37, 28.92], [3.93, 5.48, 26.82], [7.55, 7.51, 26.75], [0.65, 11.45, 48.56], [10.45, 9.4, 49.21], [9.29, 9.41, 47.03], [2.45, 11.45, 46.93], [1.05, 11.46, 44.92], [10.63, 9.41, 44.95], [9.28, 9.41, 42.92], [2.44, 11.46, 42.92], [1.06, 11.46, 40.91], [10.66, 9.41, 40.91], [9.28, 9.41, 38.9], [2.44, 11.46, 38.9], [1.06, 11.46, 36.88], [10.66, 9.41, 36.88], [9.28, 9.41, 34.87], [2.44, 11.46, 34.87], [1.06, 11.46, 32.86], [10.66, 9.41, 32.86], [9.34, 9.41, 30.83], [2.37, 11.47, 30.8], [1.13, 11.51, 28.65], [10.73, 9.42, 28.78], [8.9, 9.43, 27.22], [2.4, 11.47, 26.53], [6.13, 11.45, 48.56], [4.97, 9.4, 49.21], [3.81, 9.41, 47.03], [7.92, 11.45, 46.93], [6.52, 11.46, 44.92], [5.16, 9.41, 44.95], [3.8, 9.41, 42.92], [7.92, 11.46, 42.92], [6.54, 11.46, 40.91], [5.18, 9.41, 40.91], [3.8, 9.41, 38.9], [7.92, 11.46, 38.9], [6.54, 11.46, 36.88], [5.18, 9.41, 36.88], [3.8, 9.41, 34.87], [7.92, 11.46, 34.87], [6.54, 11.46, 32.86], [5.18, 9.41, 32.86], [3.73, 9.42, 30.89], [7.97, 11.44, 30.86], [6.56, 11.42, 28.88], [5.14, 9.42, 28.93], [3.47, 9.41, 27.18], [7.59, 11.35, 26.65]], "largest_force_eV_per_A": 0.046}, "run_times": ["structure search with the learned potential PET-MAD and D3 (324 atoms): 945 s on 16 vCPUs (AMD EPYC).", "r²SCAN+rVV10 potentials and edges of a bulk crystal in our DFT code (30 atoms): 11 s on 16 vCPUs (AMD EPYC).", "HSE06 band edges of a bulk crystal in our DFT code (30 atoms): 59 s on 60 vCPUs (AMD EPYC).", "r²SCAN+rVV10 potentials and edges of a bulk crystal in our DFT code (2 atoms): 9 s on 16 vCPUs (Intel Xeon).", "HSE06 band edges of a bulk crystal in our DFT code (2 atoms): 11 s on 16 vCPUs (Intel Xeon).", "r²SCAN+rVV10 relaxation of a slab in our DFT code, 2 runs (324 atoms): 4,875 to 19,207 s each on 60 vCPUs (Intel Xeon).", "r²SCAN+rVV10 single point of a slab in our DFT code (324 atoms): 1,834 s on 60 vCPUs (Intel Xeon).", "r²SCAN+rVV10 relaxation of a slab in our DFT code (180 atoms): 2,125 s on 16 vCPUs (AMD EPYC).", "r²SCAN+rVV10 single point of a slab in our DFT code (180 atoms): 738 s on 16 vCPUs (Intel Xeon).", "r²SCAN+rVV10 relaxation of a slab in our DFT code (144 atoms): 324 s on 16 vCPUs (Intel Xeon).", "r²SCAN+rVV10 single point of a slab in our DFT code (144 atoms): 142 s on 16 vCPUs (AMD EPYC)."]}